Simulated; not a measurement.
{"series": "Cl in elemental metals, at vacancies", "what_changes": "the host", "about": "These values are gathered from the members' own records, and the series may have further members that aren't given here. A pair of members is compared in the methods that have both. The methods disagree on it if two put it in opposite orders, each by more than any stated margin, and it's otherwise too close to tell if one is within that margin. Signs are counted likewise. A percentage is null where the mean size is within the margin. Agreement between methods doesn't show that they're right.", "quantities": [{"quantity": "the static solution energy from the guest's element, with the removed atom going to its own pure element, in eV", "methods_and_checks": [{"for": ["Ti", "V", "Cu", "Nb", "Mo", "Ru", "Rh", "Pd", "Ag", "Hf", "Ta", "β-Ta", "W", "β-W", "Re", "Ir", "Pt", "Au"], "about": "The guest's element is taken as Cl₂ gas. Calculated in VASP, in an ideal crystal, at r²SCAN's structures, which began from learned potentials' searches. The other methods are single points. We found no sound measurement for this sort of guest and host, so these values are unchecked."}, {"for": ["Fe", "Ni"], "about": "The guest's element is taken as Cl₂ gas. Calculated in VASP, in an ideal crystal, at RPBE's structures, which began from learned potentials' searches. The other methods are single points. We found no sound measurement for this sort of guest and host, so these values are unchecked."}], "members": [{"member": "Ti", "r²SCAN": 0.53, "r²SCAN+rVV10": 0.42, "PBEsol": 0.41, "RPBE": 0.92}, {"member": "V", "note": "Its own record lists a doubt.", "r²SCAN": 0.96, "r²SCAN+rVV10": 0.79, "PBEsol": 0.75, "RPBE": 1.5}, {"member": "Fe", "note": "Its own record lists a doubt.", "RPBE": 2.65, "r²SCAN": 1.57, "PBEsol": 2.32}, {"member": "Ni", "RPBE": 2.53, "r²SCAN": 2.39, "PBEsol": 2.06}, {"member": "Cu", "note": "Its own record lists a doubt.", "r²SCAN": 1.65, "r²SCAN+rVV10": 1.58, "PBEsol": 1.63, "RPBE": 1.78}, {"member": "Nb", "r²SCAN": 0.9, "r²SCAN+rVV10": 0.78, "PBEsol": 0.89, "RPBE": 1.42}, {"member": "Mo", "r²SCAN": 3.18, "r²SCAN+rVV10": 3.02, "PBEsol": 2.64, "RPBE": 3.32}, {"member": "Ru", "note": "Its own record lists a doubt.", "r²SCAN": 3.63, "r²SCAN+rVV10": 3.52, "PBEsol": 3.42, "RPBE": 3.84}, {"member": "Rh", "note": "Its own record lists a doubt.", "r²SCAN": 2.71, "r²SCAN+rVV10": 2.64, "PBEsol": 2.85, "RPBE": 3.04}, {"member": "Pd", "note": "Its own record lists a doubt.", "r²SCAN": 1.21, "r²SCAN+rVV10": 1.1, "PBEsol": 1.35, "RPBE": 1.57}, {"member": "Ag", "r²SCAN": -0.03, "r²SCAN+rVV10": -0.15, "PBEsol": 0.13, "RPBE": 0.36}, {"member": "Hf", "r²SCAN": 0.64, "r²SCAN+rVV10": 0.56, "PBEsol": 0.55, "RPBE": 1.04}, {"member": "Ta", "r²SCAN": 1.48, "r²SCAN+rVV10": 1.34, "PBEsol": 1.45, "RPBE": 1.9}, {"member": "β-Ta", "note": "Ta has 5 kinds of site, and its lowest vacancy found is on the Wyckoff site 8i alone, and on the site 2a with the guest, so the binding energy includes that move.", "r²SCAN": 1.42, "r²SCAN+rVV10": 1.25, "PBEsol": 1.17, "RPBE": 1.87}, {"member": "W", "r²SCAN": 4.52, "r²SCAN+rVV10": 4.36, "PBEsol": 3.82, "RPBE": 4.54}, {"member": "β-W", "note": "W has 2 kinds of site, and its lowest vacancy found is on the Wyckoff site 6c with or without the guest.", "r²SCAN": 4.56, "r²SCAN+rVV10": 4.39, "PBEsol": 4.0, "RPBE": 4.71}, {"member": "Re", "note": "Its own record lists a doubt.", "r²SCAN": 4.09, "r²SCAN+rVV10": 3.98, "PBEsol": 3.89, "RPBE": 4.39}, {"member": "Ir", "note": "Its own record lists a doubt.", "r²SCAN": 4.39, "r²SCAN+rVV10": 4.28, "PBEsol": 4.12, "RPBE": 4.49}, {"member": "Pt", "note": "Its own record lists a doubt.", "r²SCAN": 2.59, "r²SCAN+rVV10": 2.5, "PBEsol": 2.58, "RPBE": 2.84}, {"member": "Au", "note": "Its own record lists a doubt.", "r²SCAN": 0.96, "r²SCAN+rVV10": 0.86, "PBEsol": 1.13, "RPBE": 1.31}], "agreement": {"margin": 0.03, "all methods": {"on_each_member's_sign": {"agree": 19, "disagree": 1}, "on_each_pair's_order": {"agree": 176, "disagree": 12, "too_close_to_tell": 2}}, "PBEsol against r²SCAN": {"on_each_member's_sign": {"agree": 19, "disagree": 0, "too_close_to_tell": 1}, "on_each_pair's_order": {"agree": 181, "disagree": 8, "too_close_to_tell": 1}, "mean_difference": -0.109, "mean_absolute_difference_as_percent_of_the_mean_size": 11.3, "mean_absolute_difference_in_changes_between_members_as_percent_of_their_mean_size": 20.6}, "RPBE against r²SCAN": {"on_each_member's_sign": {"agree": 19, "disagree": 0, "too_close_to_tell": 1}, "on_each_pair's_order": {"agree": 183, "disagree": 5, "too_close_to_tell": 2}, "mean_difference": 0.334, "mean_absolute_difference_as_percent_of_the_mean_size": 15.4, "mean_absolute_difference_in_changes_between_members_as_percent_of_their_mean_size": 14.0}, "r²SCAN+rVV10 against r²SCAN": {"on_each_member's_sign": {"agree": 17, "disagree": 0, "too_close_to_tell": 1}, "on_each_pair's_order": {"agree": 150, "disagree": 0, "too_close_to_tell": 3}, "mean_difference": -0.121, "mean_absolute_difference_as_percent_of_the_mean_size": 5.5, "mean_absolute_difference_in_changes_between_members_as_percent_of_their_mean_size": 2.2}}}, {"quantity": "the static binding energy of an interstitial guest to the vacancy, positive where they attract, in eV", "methods_and_checks": [{"for": ["Ti", "V", "Cu", "Nb", "Mo", "Ru", "Rh", "Pd", "Ag", "Hf", "Ta", "β-Ta", "W", "β-W", "Re", "Ir", "Pt", "Au"], "about": "Calculated in VASP, in an ideal crystal, at r²SCAN's structures, which began from learned potentials' searches. The other methods are single points. We found no sound measurement for this sort of guest and host, so these values are unchecked."}, {"for": ["Fe", "Ni"], "about": "Calculated in VASP, in an ideal crystal, at RPBE's structures, which began from learned potentials' searches. The other methods are single points. We found no sound measurement for this sort of guest and host, so these values are unchecked."}], "members": [{"member": "Ti", "r²SCAN": 1.13, "r²SCAN+rVV10": 1.16, "PBEsol": 1.07, "RPBE": 1.12}, {"member": "V", "note": "Its own record lists a doubt.", "r²SCAN": 2.38, "r²SCAN+rVV10": 2.48, "PBEsol": 2.53, "RPBE": 2.32}, {"member": "Fe", "note": "Its own record lists a doubt.", "RPBE": 4.13, "r²SCAN": 4.25, "PBEsol": 4.75}, {"member": "Ni", "RPBE": 3.51, "r²SCAN": 4.18, "PBEsol": 3.87}, {"member": "Cu", "note": "Its own record lists a doubt.", "r²SCAN": 3.56, "r²SCAN+rVV10": 3.79, "PBEsol": 3.7, "RPBE": 3.11}, {"member": "Nb", "r²SCAN": 2.59, "r²SCAN+rVV10": 2.7, "PBEsol": 2.84, "RPBE": 2.66}, {"member": "Mo", "r²SCAN": 6.08, "r²SCAN+rVV10": 6.28, "PBEsol": 6.11, "RPBE": 5.72}, {"member": "Ru", "note": "Its own record lists a doubt.", "r²SCAN": 5.97, "r²SCAN+rVV10": 6.18, "PBEsol": 6.23, "RPBE": 5.67}, {"member": "Rh", "note": "Its own record lists a doubt.", "r²SCAN": 4.38, "r²SCAN+rVV10": 4.62, "PBEsol": 4.6, "RPBE": 3.98}, {"member": "Pd", "note": "Its own record lists a doubt.", "r²SCAN": 3.08, "r²SCAN+rVV10": 3.28, "PBEsol": 3.4, "RPBE": 2.82}, {"member": "Ag", "r²SCAN": 2.87, "r²SCAN+rVV10": 3.12, "PBEsol": 3.19, "RPBE": 2.35}, {"member": "Hf", "r²SCAN": 1.13, "r²SCAN+rVV10": 1.15, "PBEsol": 1.07, "RPBE": 1.15}, {"member": "Ta", "r²SCAN": 3.05, "r²SCAN+rVV10": 3.13, "PBEsol": 3.34, "RPBE": 3.1}, {"member": "β-Ta", "note": "Ta has 5 kinds of site, and its lowest vacancy found is on the Wyckoff site 8i alone, and on the site 2a with the guest, so the binding energy includes that move.", "r²SCAN": 3.37, "r²SCAN+rVV10": 3.45, "PBEsol": 3.31, "RPBE": 3.26}, {"member": "W", "r²SCAN": 7.44, "r²SCAN+rVV10": 7.65, "PBEsol": 7.37, "RPBE": 7.0}, {"member": "β-W", "note": "W has 2 kinds of site, and its lowest vacancy found is on the Wyckoff site 6c with or without the guest.", "r²SCAN": 5.57, "r²SCAN+rVV10": 5.71, "PBEsol": 5.53, "RPBE": 5.25}, {"member": "Re", "note": "Its own record lists a doubt.", "r²SCAN": 5.33, "r²SCAN+rVV10": 5.54, "PBEsol": 5.72, "RPBE": 5.24}, {"member": "Ir", "note": "Its own record lists a doubt.", "r²SCAN": 5.51, "r²SCAN+rVV10": 5.74, "PBEsol": 5.96, "RPBE": 5.21}, {"member": "Pt", "note": "Its own record lists a doubt.", "r²SCAN": 3.25, "r²SCAN+rVV10": 3.48, "PBEsol": 3.68, "RPBE": 3.02}, {"member": "Au", "note": "Its own record lists a doubt.", "r²SCAN": 2.44, "r²SCAN+rVV10": 2.72, "PBEsol": 2.85, "RPBE": 2.07}], "agreement": {"margin": 0.03, "all methods": {"on_each_member's_sign": {"agree": 20, "disagree": 0}, "on_each_pair's_order": {"agree": 171, "disagree": 11, "too_close_to_tell": 8}}, "PBEsol against r²SCAN": {"on_each_member's_sign": {"agree": 20, "disagree": 0}, "on_each_pair's_order": {"agree": 179, "disagree": 6, "too_close_to_tell": 5}, "mean_difference": 0.178, "mean_absolute_difference_as_percent_of_the_mean_size": 6.1, "mean_absolute_difference_in_changes_between_members_as_percent_of_their_mean_size": 13.2}, "RPBE against r²SCAN": {"on_each_member's_sign": {"agree": 20, "disagree": 0}, "on_each_pair's_order": {"agree": 179, "disagree": 5, "too_close_to_tell": 6}, "mean_difference": -0.244, "mean_absolute_difference_as_percent_of_the_mean_size": 6.6, "mean_absolute_difference_in_changes_between_members_as_percent_of_their_mean_size": 12.3}, "r²SCAN+rVV10 against r²SCAN": {"on_each_member's_sign": {"agree": 18, "disagree": 0}, "on_each_pair's_order": {"agree": 147, "disagree": 0, "too_close_to_tell": 6}, "mean_difference": 0.169, "mean_absolute_difference_as_percent_of_the_mean_size": 4.4, "mean_absolute_difference_in_changes_between_members_as_percent_of_their_mean_size": 4.4}}}]}